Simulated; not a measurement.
{"property": "binding of a point defect to a dislocation", "host": "Ta", "host_structure": "bcc", "dislocation": "1/2⟨111⟩ edge dislocation", "burgers_vector": "1/2⟨111⟩, 2.84 Å long", "line": "⟨112⟩", "glide_plane": "{110}", "defect": "Rh in place of Ta", "series": ["Substitutes for Ta, and its vacancy, at the 1/2⟨111⟩ edge dislocation in Ta, by defect", "Rh in place of Ta at the dislocations of Ta, by dislocation", "Substitutional Rh at the 1/2⟨111⟩ edge dislocation in bcc elements, by host"], "definition": "The defect's energy in the perfect crystal less that at its best place found at the core, each over the same cell without it, so that a positive value means attraction. The defect is defined by the atoms added and removed, and may take any shape.", "cell": "A periodic cell of 414 atoms, 8.0 Å long along the line, has two straight dislocations of opposite sign. Each lies 20 Å from the nearest other, and the cell was strained to cancel its mean normal stresses across the line, which leaves shear stresses of up to 0.3 GPa. One dislocation takes the defect.", "method": "Plane-wave PAW DFT in our DFT code, at 0 K, with no vibrations or spin–orbit coupling. Every run has a cutoff of 330 eV (the middle of its fade, and below the program's default for many elements), with our DFT code's larger frozen core for Ta, and Gaussian smearing of 0.25 eV. PBEsol relaxed the structures, at its own lattice. The values in r²SCAN and RPBE are single points on those, scaled to each one's own volume. Each supercell's energy follows our DFT code's search for lower electronic states, magnetic ones included. The reference is a perfect supercell of 216 atoms with the same length along the line. Forces are under 0.02 eV/Å, with the atoms over 11 Å across the line from the defect held, on a 1×1×2 k-mesh that is shifted by a quarter step. Half-shifted meshes of 2×2×8 and 3×3×8 in the two cells, run from the same moments with no new search, change PBEsol's binding by -0.01 eV, which is added to each method's value. They also decide between places within 0.08 eV.", "search": "At the core the learned potential PET-MAD made 47 relaxations, from unlike sites and from random leaps. DFT relaxed 5 structures: the lowest of those and some sites picked for their strain or bonding. The perfect crystal was searched likewise, with 1 in DFT.", "known_errors": "This kind of calculation narrowly missed its check against measurements. r²SCAN gave 9 of 13 bindings within a factor of 1.5 (median error 18%), while H in Al, N in Fe, O in Ta and Ag in Al were 36 to 70% too weak. Differences between like cases had 13 of 16 signs right, but a median error of 53%, where 50% was allowed. That covers only the hosts Al, Fe, Ni, Cu, Ag, Ta and W. In a test with embedded-atom potentials, this cell bound a vacancy 8% more strongly in W and 2% more strongly in Fe than a cell over twice as wide. In 5 DFT repeats, a line at least half as long again changed the binding by 0.015 eV (3%) on average. In 11 random cases, a search twice as wide and from another seed changed none by over 0.03 eV (3%). On nine bindings in Al, Cu, Mo and W, eight of them in smaller cells, r²SCAN in VASP differed by 0.012 eV (2%) on average, and by at most 0.035 eV (9%). On 27 in Al, Nb and Ta it differed by 0.029 eV (4%) on average, and most for Fe, whose moments differed too: by 0.12 eV (14%) in Ta, and by 0.23 eV in Nb, where our DFT code found no binding. In 58 tests of r²SCAN, PBEsol and RPBE on small cells, these settings gave forces within 0.5% of those at 600 eV with the default cores.", "binding_energy_eV": {"PBEsol": 0.31, "r²SCAN": 0.34, "RPBE": 0.33}, "agreement": "All find attraction. They span 0.03 eV, or 9% of their mean size.", "by_place": {"about": "PBEsol's binding at each unlike place that it relaxed, on the relaxations' mesh, plus the finer meshes' change of the best place's binding. So the other rows can be 0.1 eV off.", "columns": ["x from the core's middle (Å)", "y", "the clean site's volume (% over the crystal's)", "nearest atoms", "binding (eV)"], "rows": [[-0.9, -0.8, -3.2, "10 Ta at 2.51–3.11 Å", 0.31], [-1.8, -0.8, -3.3, "10 Ta at 2.51–3.12 Å", 0.29], [0.0, -3.1, -3.8, "12 Ta at 2.66–3.22 Å", 0.13], [-14.5, 0.0, -0.3, "14 Ta at 2.79–3.30 Å", 0.02, "between the dislocations"], [0.5, 1.9, 11.5, "10 Ta at 2.65–3.28 Å", -0.55]]}, "structures_in_PBEsol": {"about": "Of the main states. Atoms are given in Å from the guest, with z along the line, and at the core y normal to {110}. The crystal's nearest neighbours are 2.84 Å apart. A Löwdin charge depends on its basis, and suits only a comparison of the two places.", "clean_core": {"atoms_unlike_the_crystal's_by_common_neighbour_analysis_in_8.04_ang_of_line": {"other": 13}}, "at_the_core": {"ang_from_the_core's_middle": 1.2, "side": "the extra half-plane's (compressed)", "clean_site's_Voronoi_volume_percent_over_the_crystal's": -3.2, "nearest_atoms": "10 Ta at 2.51–3.11 Å", "ang_off_its_site": 0.19, "host_atoms_that_moved_over_0.3_bonds": 0, "Lowdin_charge_e": 0.25, "moment_added_to_the_cell_muB": 0.0, "atoms": ["Rh 0.00 0.00 0.00", "Ta 2.49 0.23 0.17", "Ta -2.51 0.34 -0.06", "Ta 0.86 -2.22 -1.28", "Ta -0.91 -2.18 1.36", "Ta -0.84 0.15 -2.74", "Ta 0.86 0.12 2.74", "Ta 0.25 2.53 1.34", "Ta -0.69 2.57 -1.32", "Ta 1.72 0.19 -2.53", "Ta -1.71 0.26 2.59", "Ta -1.85 -2.17 -1.32", "Ta 1.79 -2.23 1.40", "Ta 2.59 2.65 -1.27", "Ta -2.85 2.74 1.37"]}, "in_the_perfect_crystal": {"nearest_atoms": "14 Ta at 2.81–3.30 Å", "ang_off_its_site": 0.0, "host_atoms_that_moved_over_0.3_bonds": 0, "Lowdin_charge_e": 0.26, "moment_added_to_the_cell_muB": 0.0, "atoms": ["Rh 0.00 0.00 0.00", "Ta 0.94 -2.29 -1.32", "Ta -0.93 2.29 1.33", "Ta -2.81 0.00 0.00", "Ta 2.81 0.00 0.00", "Ta -0.93 -2.29 1.33", "Ta 0.94 2.30 -1.33", "Ta -0.94 0.00 -2.66", "Ta 0.94 0.00 2.66", "Ta -1.90 -2.32 -1.34", "Ta 1.90 2.33 1.35", "Ta -1.90 2.33 -1.35", "Ta 1.90 -2.33 1.35", "Ta 1.89 0.00 -2.70", "Ta -1.89 0.00 2.70"]}}, "run_times": ["PBEsol relaxation of the host alone in the dipole's cell, with a search for lower electronic states, in our DFT code (414 atoms): 88 s on one H200.", "a search of a defect's sites and shapes, with the learned potential PET-MAD, 2 runs (216 to 414 atoms): 43 to 123 s each on 16 vCPUs (AMD EPYC).", "PBEsol relaxation of the defect in the dipole's cell, with a search for lower electronic states, in our DFT code, 5 runs (414 atoms): 85 to 97 s each on one H100.", "PBEsol single point of the host alone in the dipole's cell, on a finer mesh, in our DFT code (414 atoms): 34 s on one H100.", "PBEsol single point of the defect in the dipole's cell, on a finer mesh, in our DFT code, 2 runs (414 atoms): 33 to 35 s each on one H100.", "r²SCAN single point of the defect in the dipole's cell, with a search for lower electronic states, in our DFT code (414 atoms): 154 s on one H100.", "r²SCAN single point of the host alone in the dipole's cell, with a search for lower electronic states, in our DFT code (414 atoms): 118 s on one H100.", "RPBE single point of the defect in the dipole's cell, with a search for lower electronic states, in our DFT code (414 atoms): 77 s on one H100.", "RPBE single point of the host alone in the dipole's cell, with a search for lower electronic states, in our DFT code (414 atoms): 64 s on one H200.", "PBEsol relaxation of the host alone in the perfect supercell, with a search for lower electronic states, in our DFT code (216 atoms): 687 s on 16 vCPUs (AMD EPYC).", "PBEsol relaxation of the defect in the perfect supercell, with a search for lower electronic states, in our DFT code (216 atoms): 28 s on one H100.", "PBEsol single point of the host alone in the perfect supercell, on a finer mesh, in our DFT code (216 atoms): 20 s on one H200.", "PBEsol single point of the defect in the perfect supercell, on a finer mesh, in our DFT code (216 atoms): 27 s on one H100.", "r²SCAN single point of the defect in the perfect supercell, with a search for lower electronic states, in our DFT code (216 atoms): 41 s on one H100.", "r²SCAN single point of the host alone in the perfect supercell, with a search for lower electronic states, in our DFT code (216 atoms): 1,145 s on 16 vCPUs (AMD EPYC).", "RPBE single point of the defect in the perfect supercell, with a search for lower electronic states, in our DFT code (216 atoms): 26 s on one H100.", "RPBE single point of the host alone in the perfect supercell, with a search for lower electronic states, in our DFT code (216 atoms): 814 s on 16 vCPUs (AMD EPYC)."]}